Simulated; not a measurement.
{"material": "Fd-3m La₂Zr₂O₇(110) on Fm-3m Mg₂Si(110)", "family": "junctions of semiconductors and insulators", "design": {"substrate": "Mg2Si", "film": "La2Zr2O7", "fit": 1}, "method": "One abrupt interface between two stoichiometric slabs in vacuum, at 0 K, with the film strained to the substrate. Indices are on the axes of each space group's standard setting. Each crystal was relaxed beforehand in r²SCAN+rVV10 in VASP. The learned potential PET-MAD ranked its faces and endings, and with D3 chose the arrangement, and but for magnetic metals and some other magnets set the film's thinning and inner displacements and each slab's far face, which DFT holds as they are. r²SCAN+rVV10 in our DFT code (PAW, 480 eV, dipole correction) relaxed up to 6 Å on each side of the interface, and the same atoms of each slab alone, for up to three pairs of endings. The values are those of the pair with the highest work of separation less the cost of its two cuts, which is the potential's less what the bare slabs gain in DFT. Band edges are those of the unstrained bulk crystals in HSE06, plus any spin–orbit shift from r²SCAN in VASP, lined up by the atoms' potentials in each slab's middle, and followed to the interface along any field there.", "check_against_measurements": {"summary": "The valence offsets were compared with published measurements on 103 pairs, whatever face was measured, and the conduction offsets on 40, many of them derived from measured gaps. They were 0.91 and 0.93 eV off (root mean square). Half of the valence offsets were within 0.38 eV, but 19 missed by over 1 eV, and the worst by 3.9 eV. Sorted afterwards, those with a face that is said to be made neutral by a partly filled plane, or with a warning of a field, did no better than predicting no change, and those with a gap of over 6 eV were about 1.2 eV off. The work and the dipole are unchecked. About a fifth of the library was added after this comparison: most of its magnets, ordered alloys and semimetals, every crystal of over 24 atoms, and those with Pr, Nd or a noble gas.", "properties": {"valence offset": {"bar": "missed, with a mean error in a change of 0.92 eV, against a bar of 0.35 and 1.76 for predicting no change", "least_change_taken_as_resolved": "0.95 eV"}, "conduction offset": {"bar": "missed, with a mean error in a change of 0.70 eV, against a bar of 0.35 and 1.42 for predicting no change", "least_change_taken_as_resolved": "0.95 eV"}}}, "known_limit": "Our DFT code often warns that a k-mesh, which is shifted off Γ, lacks the crystal's symmetry. For 107 bulk crystals with that warning, the HSE06 gaps were within 0.1 eV of VASP's. Its effect on the slabs is untested.", "warnings": ["Nothing tests how far the two crystals would react in time, or whether this interface could be grown. Other faces, endings or oxygen contents can give very different values."], "caution": "Some of these results are doubtful; see the notes after them.", "substrate": {"formula": "Mg2Si", "space_group": "Fm-3m", "lattice_lengths_A": [6.322, 6.322, 6.322], "face": "(110)", "cells_in_the_ending": 1, "outer_planes_before_relaxing": "Mg₂Si, Mg₂Si at 2.2 Å", "on_the_relaxed_bare_face": "each element's outermost atom lies at a depth of 0.0 Å for Si and 0.1 Å for Mg", "hse06_gap_eV": 0.54, "r2scan_rvv10_gap_without_spin_orbit_coupling_eV": 0.4, "spin_orbit_coupling_included": false, "bare_ionisation_energy_eV": 4.23, "bare_electron_affinity_eV": 3.69}, "film": {"formula": "La2Zr2O7", "space_group": "Fd-3m", "lattice_lengths_A": [10.784, 10.784, 10.784], "face": "(110)", "cells_in_the_ending": 1, "outer_planes_before_relaxing": "O₂, LaZr at 0.3 Å, O₂ at 0.7 Å, La₂Zr₂O₆ at 2.2 Å (the cut goes through a plane of O₄, and leaves it partly filled, with O₂)", "on_the_relaxed_bare_face": "each element's outermost atom lies at a depth of 0.0 Å for O, 0.2 Å for La and 0.3 Å for Zr", "note": "The lattice lengths are the unstrained crystal's, and the bare levels the strained film's.", "hse06_gap_eV": 5.55, "r2scan_rvv10_gap_without_spin_orbit_coupling_eV": 4.49, "spin_orbit_coupling_included": true, "bare_ionisation_energy_eV": 6.66, "bare_electron_affinity_eV": 1.11}, "fit": "1 cell of La₂Zr₂O₇(110) on 3 of Mg₂Si(110), with [1-10] along [1-1-2], in 84.8 Å² and 200 atoms; the film is strained by +1.5% and +1.5% in the plane and −0.9% along its normal", "values": {"valence_offset_eV": -3.6, "conduction_offset_eV": 1.41, "work_of_separation_J_per_m2": 0.83, "shortest_distance_across_A": 1.95, "interface_dipole_eV": -1.17, "alignment": "straddling (type I), with the lower conduction edge in Mg₂Si and the higher valence edge in Mg₂Si"}, "standard_errors": {}, "definitions": {"valence_offset_eV": "The film's valence edge less the substrate's.", "conduction_offset_eV": "The film's conduction edge less the substrate's.", "work_of_separation_J_per_m2": "The energy to part the interface into two relaxed slabs, with the film still strained.", "shortest_distance_across_A": "The shortest distance between an atom of the substrate and one of the film.", "interface_dipole_eV": "How far joining raises the film's levels against the substrate's, from where a common vacuum level puts them."}, "search": ["the learned potential PET-MAD, with D3's dispersion, relaxed 32 placings, and has a work of separation of 0.86 J/m² for this one", "Mg₂Si ends, before relaxing and in one cell of its face, in Mg₂Si, Mg₂Si at 2.2 Å", "La₂Zr₂O₇ ends, before relaxing and in one cell of its face, in O₂, LaZr at 0.3 Å, O₂ at 0.7 Å, La₂Zr₂O₆ at 2.2 Å (the cut goes through a plane of O₄, and leaves it partly filled, with O₂)"], "other_endings": [], "bonding": "shortest distance across 1.95 Å (O–Mg, the film's atom first); contacts within 1.17 times their covalent radii and 0.7 Å of both atoms' shortest: O–Mg 4.7 per nm² at 1.95–2.09 Å, Zr–Si 1.2 per nm² at 2.94 Å, La–Si 2.4 per nm² at 3.30–3.37 Å, La–Mg 1.2 per nm² at 3.55 Å", "structure": {"cell_A": [[4.47, 6.322, 0.0], [-8.94, 6.322, 0.0], [0.0, 0.0, 56.0]], "symbols": "Mg Mg Si Mg Mg Si Mg Mg Si Mg Mg Si Mg Mg Si Mg Mg Si Mg Mg Si Mg Mg Si Mg Mg Si Mg Mg Si Mg Mg Si Mg Mg Si Mg Mg Si Mg Mg Si Mg Mg Si Mg Mg Si Mg Mg Si Mg Mg Si Mg Mg Si Mg Mg Si Mg Mg Si Mg Mg Si Mg Mg Si Mg Mg Si Mg Mg Si Mg Mg Si Mg Mg Si Mg Mg Si Mg Mg Si Mg Mg Si O O La Zr O O La La Zr Zr O O O O O O O O O O La La Zr Zr O O O O La La Zr Zr O O O O O O O O O O La La Zr Zr O O O O La La Zr Zr O O O O O O O O O O La La Zr Zr O O O O La La Zr Zr O O O O O O O O O O La La Zr Zr O O O O La La Zr Zr O O O O O O O O La Zr O O", "substrate_atoms": 90, "positions_from_the_learned_potential_A": [[-4.47, 10.93, 7.56], [-4.47, 8.03, 7.56], [-2.24, 9.48, 7.44], [-2.23, 7.93, 9.68], [-2.23, 11.04, 9.68], [-4.47, 6.32, 9.66], [-4.47, 11.06, 11.93], [-4.47, 7.9, 11.93], [-2.24, 9.48, 11.93], [-2.24, 7.9, 14.17], [-6.71, 4.74, 14.17], [-4.47, 6.32, 14.17], [-4.47, 11.06, 16.4], [-4.47, 7.9, 16.4], [-2.24, 9.48, 16.4], [-2.24, 7.9, 18.64], [-2.24, 11.06, 18.64], [-4.47, 6.32, 18.64], [-4.47, 11.06, 20.87], [-4.47, 7.9, 20.87], [-2.24, 9.48, 20.87], [-2.22, 7.95, 23.14], [-2.23, 11.06, 23.1], [-4.46, 6.33, 23.06], [-4.64, 11.01, 25.29], [-4.4, 7.94, 25.31], [-2.23, 9.57, 25.42], [-2.23, 7.96, 27.8], [-6.71, 5.95, 26.12], [-4.44, 6.37, 27.37], [-0.0, 4.61, 7.56], [-0.0, 1.7, 7.56], [2.23, 3.16, 7.44], [-6.7, 7.93, 9.68], [2.24, 4.72, 9.68], [-8.94, 6.32, 9.66], [0.0, 4.74, 11.93], [-0.0, 1.58, 11.93], [2.24, 3.16, 11.93], [-6.71, 7.9, 14.17], [2.24, 4.74, 14.17], [0.0, 0.0, 14.17], [-0.0, 4.74, 16.4], [-0.0, 1.58, 16.4], [2.24, 3.16, 16.4], [-6.71, 7.9, 18.64], [2.24, 4.74, 18.64], [0.0, 0.0, 18.64], [0.0, 4.74, 20.87], [-0.0, 1.58, 20.87], [2.24, 3.16, 20.87], [-6.71, 7.89, 23.09], [2.18, 4.72, 23.1], [4.46, 6.31, 23.07], [0.08, 4.79, 25.41], [-0.05, 1.57, 25.3], [-6.75, 9.41, 25.33], [-7.18, 8.27, 27.93], [2.36, 4.74, 27.57], [4.45, 6.31, 27.49], [-4.47, 4.61, 7.56], [-0.0, 8.03, 7.56], [-2.24, 3.16, 7.44], [-2.23, 1.61, 9.68], [-2.23, 4.72, 9.68], [0.0, 6.32, 9.66], [-4.47, 4.74, 11.93], [0.0, 7.9, 11.93], [-2.24, 3.16, 11.93], [2.24, 7.9, 14.17], [-2.24, 4.74, 14.17], [-0.0, 6.32, 14.17], [-4.47, 4.74, 16.4], [0.0, 7.9, 16.4], [-2.24, 3.16, 16.4], [-2.24, 1.58, 18.64], [-2.24, 4.74, 18.64], [-0.0, 6.32, 18.64], [-4.47, 4.74, 20.87], [0.0, 7.9, 20.87], [-2.24, 3.16, 20.87], [2.2, 7.9, 23.12], [-2.19, 4.77, 23.1], [-0.01, 6.34, 23.1], [-4.36, 4.68, 25.27], [-0.07, 7.86, 25.45], [-2.21, 3.16, 25.36], [2.24, 7.74, 27.42], [-2.2, 4.99, 27.36], [0.04, 6.32, 27.75], [-6.78, 7.36, 48.55], [-4.82, 10.15, 48.56], [-2.36, 11.1, 48.32], [-4.88, 8.12, 48.24], [-2.75, 8.46, 48.02], [-4.5, 5.98, 48.01], [3.1, 4.86, 46.57], [0.84, 1.67, 46.56], [-1.6, 8.05, 46.4], [-3.73, 5.04, 46.39], [-3.46, 11.85, 46.54], [0.99, 3.96, 46.42], [-1.94, 6.04, 46.41], [-0.96, 10.08, 46.6], [-5.45, 8.53, 46.42], [2.97, 7.31, 46.52], [-2.73, 8.58, 44.87], [-0.03, 7.53, 45.12], [-2.71, 3.74, 45.12], [-4.6, 5.94, 44.87], [-0.28, 4.86, 44.8], [-2.6, 11.24, 44.53], [-4.82, 8.07, 44.52], [2.04, 7.96, 44.77], [-6.78, 7.47, 44.28], [-0.48, 2.2, 44.26], [2.16, 5.93, 44.26], [-4.91, 10.12, 44.28], [-3.63, 4.85, 42.73], [-1.39, 8.02, 42.73], [0.85, 1.69, 42.73], [3.08, 4.85, 42.73], [-1.4, 5.65, 42.73], [-1.38, 10.38, 42.73], [-4.03, 12.26, 42.73], [1.25, 3.78, 42.74], [1.23, 8.52, 42.73], [-4.02, 7.51, 42.73], [-0.47, 2.2, 41.17], [-6.78, 7.51, 41.17], [-4.93, 10.11, 41.17], [2.15, 5.92, 41.17], [-2.51, 11.18, 40.84], [-0.27, 4.85, 40.84], [1.96, 8.02, 40.84], [-4.74, 8.01, 40.84], [-0.07, 7.5, 40.52], [-2.7, 8.53, 40.52], [-4.55, 5.93, 40.52], [-2.7, 3.78, 40.52], [3.08, 4.85, 38.96], [0.84, 1.69, 38.95], [-1.39, 8.02, 38.95], [-3.63, 4.85, 38.95], [-3.64, 11.97, 38.95], [0.86, 4.06, 38.96], [-1.8, 5.93, 38.95], [-0.99, 10.1, 38.96], [-5.47, 8.52, 38.96], [2.69, 7.51, 38.95], [-2.7, 8.53, 37.39], [-0.07, 7.51, 37.39], [-2.69, 3.78, 37.39], [-4.55, 5.92, 37.39], [-0.27, 4.85, 37.07], [-2.51, 11.18, 37.06], [-4.74, 8.02, 37.07], [1.96, 8.01, 37.07], [-6.78, 7.5, 36.74], [-0.47, 2.21, 36.74], [2.15, 5.93, 36.74], [-4.93, 10.11, 36.74], [-3.63, 4.85, 35.18], [-1.39, 8.02, 35.18], [0.85, 1.69, 35.18], [3.08, 4.85, 35.18], [-1.4, 5.65, 35.18], [-1.38, 10.38, 35.18], [-4.03, 12.26, 35.18], [1.25, 3.78, 35.18], [1.23, 8.52, 35.18], [-4.02, 7.51, 35.18], [-0.49, 2.17, 33.66], [-6.78, 7.48, 33.55], [-4.82, 10.0, 33.84], [2.17, 5.91, 33.6], [-2.72, 11.21, 33.39], [-0.23, 4.86, 33.18], [2.02, 7.96, 33.2], [-4.79, 8.03, 33.33], [-0.04, 7.53, 32.77], [-2.68, 8.56, 32.85], [-4.59, 5.82, 33.14], [-2.62, 3.77, 32.94], [2.94, 5.0, 31.09], [0.72, 1.66, 31.46], [-1.49, 8.02, 31.4], [-3.65, 4.97, 31.63], [-3.59, 11.72, 31.32], [0.96, 3.95, 31.52], [-1.9, 6.02, 31.39], [-0.59, 9.9, 31.01], [-5.26, 8.89, 31.48], [2.88, 7.38, 31.4], [-2.76, 8.64, 29.65], [-4.66, 6.25, 30.45], [-6.53, 5.04, 29.54], [-4.86, 8.14, 29.7], [-6.85, 7.36, 29.64], [-5.99, 9.7, 28.86]], "relaxed_positions_A": [[-4.47, 10.93, 7.56], [-4.47, 8.03, 7.56], [-2.24, 9.48, 7.44], [-2.23, 7.93, 9.68], [-2.23, 11.04, 9.68], [-4.47, 6.32, 9.66], [-4.47, 11.06, 11.93], [-4.47, 7.9, 11.93], [-2.24, 9.48, 11.93], [-2.24, 7.9, 14.17], [-6.71, 4.74, 14.17], [-4.47, 6.32, 14.17], [-4.47, 11.06, 16.4], [-4.47, 7.9, 16.4], [-2.24, 9.48, 16.4], [-2.24, 7.9, 18.64], [-2.24, 11.06, 18.64], [-4.47, 6.32, 18.64], [-4.47, 11.06, 20.87], [-4.47, 7.9, 20.87], [-2.24, 9.48, 20.87], [-2.21, 7.96, 23.15], [-2.22, 11.05, 23.11], [-4.46, 6.34, 23.09], [-4.61, 11.01, 25.29], [-4.36, 7.96, 25.37], [-2.21, 9.6, 25.48], [-2.21, 7.93, 27.85], [-6.67, 6.03, 26.12], [-4.41, 6.32, 27.42], [-0.0, 4.61, 7.56], [-0.0, 1.7, 7.56], [2.23, 3.16, 7.44], [-6.7, 7.93, 9.68], [2.24, 4.72, 9.68], [-8.94, 6.32, 9.66], [0.0, 4.74, 11.93], [0.0, 1.58, 11.93], [2.24, 3.16, 11.93], [-6.71, 7.9, 14.17], [2.24, 4.74, 14.17], [0.0, 0.0, 14.17], [0.0, 4.74, 16.4], [0.0, 1.58, 16.4], [2.24, 3.16, 16.4], [-6.71, 7.9, 18.64], [2.24, 4.74, 18.64], [0.0, 0.0, 18.64], [0.0, 4.74, 20.87], [0.0, 1.58, 20.87], [2.24, 3.16, 20.87], [-6.69, 7.89, 23.1], [2.19, 4.71, 23.11], [4.47, 6.3, 23.09], [0.09, 4.78, 25.43], [-0.06, 1.58, 25.29], [-6.74, 9.39, 25.38], [-7.28, 8.35, 27.96], [2.41, 4.77, 27.63], [4.48, 6.34, 27.47], [-4.47, 4.61, 7.56], [-0.0, 8.03, 7.56], [-2.24, 3.16, 7.44], [-2.23, 1.61, 9.68], [-2.23, 4.72, 9.68], [0.0, 6.32, 9.66], [-4.47, 4.74, 11.93], [0.0, 7.9, 11.93], [-2.24, 3.16, 11.93], [2.24, 7.9, 14.17], [-2.24, 4.74, 14.17], [0.0, 6.32, 14.17], [-4.47, 4.74, 16.4], [0.0, 7.9, 16.4], [-2.24, 3.16, 16.4], [-2.24, 1.58, 18.64], [-2.24, 4.74, 18.64], [0.0, 6.32, 18.64], [-4.47, 4.74, 20.87], [0.0, 7.9, 20.87], [-2.24, 3.16, 20.87], [2.21, 7.9, 23.11], [-2.2, 4.77, 23.1], [-0.0, 6.34, 23.14], [-4.33, 4.69, 25.28], [-0.05, 7.88, 25.47], [-2.2, 3.16, 25.38], [2.26, 7.77, 27.5], [-2.17, 4.93, 27.44], [0.06, 6.32, 27.76], [-6.82, 7.35, 48.58], [-4.85, 10.15, 48.59], [-2.4, 11.09, 48.35], [-4.92, 8.11, 48.28], [-2.79, 8.46, 48.05], [-4.54, 5.97, 48.05], [3.06, 4.86, 46.61], [0.8, 1.66, 46.6], [-1.64, 8.05, 46.43], [-3.77, 5.03, 46.43], [-3.5, 11.84, 46.57], [0.95, 3.95, 46.45], [-1.98, 6.03, 46.44], [-0.99, 10.07, 46.64], [-5.49, 8.52, 46.46], [2.93, 7.3, 46.55], [-2.77, 8.57, 44.91], [-0.07, 7.52, 45.16], [-2.75, 3.73, 45.15], [-4.63, 5.93, 44.9], [-0.32, 4.86, 44.83], [-2.64, 11.23, 44.56], [-4.86, 8.07, 44.55], [2.0, 7.95, 44.81], [-6.82, 7.46, 44.31], [-0.52, 2.19, 44.29], [2.12, 5.93, 44.29], [-4.94, 10.11, 44.31], [-3.66, 4.85, 42.77], [-1.43, 8.01, 42.77], [0.81, 1.69, 42.77], [3.04, 4.85, 42.77], [-1.44, 5.65, 42.77], [-1.42, 10.37, 42.77], [-4.07, 12.25, 42.77], [1.21, 3.77, 42.77], [1.19, 8.51, 42.77], [-4.05, 7.5, 42.77], [-0.51, 2.2, 41.2], [-6.82, 7.5, 41.2], [-4.97, 10.1, 41.2], [2.11, 5.92, 41.2], [-2.55, 11.17, 40.88], [-0.31, 4.85, 40.88], [1.92, 8.01, 40.88], [-4.78, 8.01, 40.88], [-0.11, 7.49, 40.56], [-2.74, 8.52, 40.56], [-4.59, 5.92, 40.55], [-2.73, 3.78, 40.56], [3.04, 4.85, 38.99], [0.81, 1.69, 38.99], [-1.43, 8.01, 38.99], [-3.66, 4.85, 38.99], [-3.68, 11.97, 38.99], [0.82, 4.05, 38.99], [-1.83, 5.93, 38.99], [-1.02, 10.09, 38.99], [-5.51, 8.51, 38.99], [2.65, 7.5, 38.99], [-2.74, 8.52, 37.43], [-0.11, 7.5, 37.43], [-2.73, 3.78, 37.43], [-4.59, 5.92, 37.43], [-0.31, 4.85, 37.1], [-2.55, 11.17, 37.1], [-4.78, 8.01, 37.1], [1.93, 8.01, 37.1], [-6.82, 7.49, 36.78], [-0.51, 2.2, 36.78], [2.11, 5.92, 36.78], [-4.97, 10.1, 36.78], [-3.66, 4.85, 35.21], [-1.43, 8.01, 35.21], [0.81, 1.69, 35.21], [3.04, 4.85, 35.21], [-1.44, 5.65, 35.21], [-1.42, 10.37, 35.21], [-4.07, 12.25, 35.21], [1.21, 3.77, 35.22], [1.19, 8.51, 35.21], [-4.05, 7.5, 35.21], [-0.53, 2.16, 33.71], [-6.82, 7.48, 33.6], [-4.9, 10.03, 33.81], [2.12, 5.9, 33.63], [-2.71, 11.2, 33.39], [-0.31, 4.85, 33.2], [1.97, 7.96, 33.22], [-4.83, 8.03, 33.36], [-0.1, 7.51, 32.83], [-2.72, 8.56, 32.94], [-4.64, 5.83, 33.17], [-2.68, 3.77, 32.98], [2.92, 4.94, 31.29], [0.7, 1.64, 31.49], [-1.54, 8.02, 31.45], [-3.71, 4.96, 31.64], [-3.61, 11.74, 31.36], [0.91, 3.93, 31.57], [-1.96, 6.01, 31.44], [-0.71, 9.91, 31.12], [-5.3, 8.81, 31.51], [2.85, 7.37, 31.45], [-2.79, 8.6, 29.7], [-4.74, 6.22, 30.46], [-6.6, 5.03, 29.52], [-4.9, 8.13, 29.68], [-6.9, 7.38, 29.63], [-5.99, 9.71, 28.9]], "largest_force_eV_per_A": 0.055}, "notes_on_the_results": {"warnings": ["La₂Zr₂O₇'s bare levels, and so the dipole, are those of its partly filled plane, and may be far from a real surface's. So may the line-up, where the crystals hardly bond.", "The joined cell has rearranged, moving an atom of Mg in Mg₂Si by 2.0 Å, and another search could end elsewhere."]}, "run_times": ["structure search with the learned potential PET-MAD and D3 (200 atoms): 501 s on 16 vCPUs (Intel Xeon).", "r²SCAN+rVV10 potentials and edges of a bulk crystal in our DFT code, 2 runs (3 to 22 atoms): 5 to 9 s each on 16 vCPUs (AMD EPYC).", "HSE06 band edges of a bulk crystal in our DFT code (3 atoms): 7 s on 16 vCPUs (AMD EPYC).", "HSE06 band edges of a bulk crystal in our DFT code (22 atoms): 13 s on 60 vCPUs (AMD EPYC).", "r²SCAN+rVV10 relaxation of a slab in our DFT code, 3 runs (90 to 200 atoms): 78 to 1,659 s each on 16 vCPUs (Intel Xeon).", "r²SCAN+rVV10 single point of a slab in our DFT code, 3 runs (90 to 200 atoms): 48 to 389 s each on 16 vCPUs (Intel Xeon)."]}